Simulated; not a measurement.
{"property": "how strain changes a point defect's energies", "host": "monoclinic HfO2", "formula": "HfO2", "defect": "Sn on a site of Hf paired with an interstitial N", "symbol": "Sn_Hf–N_i", "method": "Plane-wave PAW DFT, in a supercell of 144 sites with one k-point away from Γ, Gaussian smearing of 0.01 eV and no symmetry, at 0 K and without vibrations, dispersion or spin–orbit coupling. Each charge starts from its own lowest site, structure and spin, which a search of many sites, rebonded shapes and random moves had found in r²SCAN and HSE06, without strain and with an older build. HSE06 relaxed the atoms to 0.005 eV/Å without strain, and to 0.01 at each strain of the series. DD-r²SCAN and r²SCAN each moved the atoms again, without strain. Each method has its own lattice and elastic constants, and its cutoff's middle is 510 eV in HSE06, 570 eV in DD-r²SCAN and 570 eV in r²SCAN. DD-r²SCAN is a dielectric-dependent global hybrid on r²SCAN, whose 22.0% of exact exchange is the inverse of r²SCAN's optical permittivity. Each relaxed cell was searched for lower electronic states, with an open shell's net spin held. A strained one starts from the unstrained structure and magnetic order, so another form may come lower under strain. Dipoles come from the stress less the perfect supercell's, averaged over the defect's own symmetry. Charged formation energies have Kumagai and Oba's correction, with r²SCAN's static permittivity and its slope in the strain. Their dipoles take the band edge's own slope, in place of the program's estimated offset.", "known_error": "Against measurements, and as a share of their mean size, HSE06 missed the volumes of 12 dopants in Si, Ge, GaAs and diamond by 20% on average, the pressure shifts of 16 levels in Si, Ge, GaAs and InP by 19%, and the traceless dipoles of 6 defects in Si and diamond by 26%, with every clear sign right. Most of those levels' shifts are largely the band's own. No other host was checked, and so no oxide or nitride.", "definitions": "Strain and stress are positive in tension. The conventional cell's a lies along x and its b in the plane of x and y, and tensors are listed as xx, yy, zz, yz, xz and xy. The elastic dipole is minus the formation energy's slope in the strain, with the atoms' chemical potentials fixed. The relaxation volume is that energy's slope in the pressure, where 1 Å³ is 6.24 meV/GPa. It's the crystal's change of volume at a fixed number of sites. An atom's listed neighbours are only its nearest, and may leave out bonds that are over about a tenth longer. A charged defect's values depend on where its electrons go, and have the Fermi level tied to the valence band's top unless they name the conduction band. Where a strain splits either edge, dipoles and slopes take its mean, while the series takes the highest valence state and the lowest conduction one. Under biaxial strain the crystal is a film on the named plane with a free face, and under uniaxial stress a bar along the named direction with free sides, both by linear elasticity. The values hold only for the printed form and its copies under the host's symmetry. Any form on an unlike site or along an unlike bond wasn't strained, though it can lie close in energy and have slopes of the other sign.", "notes": ["By the search it can also take the charge +1, +2, +3 and +5, at which it wasn't strained.", "All the methods share a supercell and k-point that needn't have the host's symmetry. Where an unpaired electron has nearly equal orbitals to choose from, that can pick one or turn the dipole."], "host_crystal": {"space_group": "P2_1/c", "a_b_c_Å": {"HSE06": [5.127, 5.174, 5.302], "DD-r²SCAN": [5.102, 5.164, 5.274], "r²SCAN": [5.113, 5.182, 5.295]}, "β_in_HSE06_degrees": 99.6, "volume_per_atom_Å3": {"HSE06": 11.56, "DD-r²SCAN": 11.42, "r²SCAN": 11.53}, "bulk_modulus_GPa": {"HSE06": 209, "DD-r²SCAN": 202, "r²SCAN": 195}, "elastic_constants_in_HSE06_GPa": {"C11": 358, "C12": 180, "C13": 107, "C15": 45, "C22": 421, "C23": 174, "C25": -9, "C33": 305, "C35": 2, "C44": 97, "C46": -11, "C55": 101, "C66": 141}, "band_gap_eV": {"HSE06": 5.72, "DD-r²SCAN": 6.59, "r²SCAN": 4.59}, "gap_under_pressure_meV_per_GPa": {"HSE06": 0.4, "DD-r²SCAN": 7.8, "r²SCAN": 5.4}, "dipole_to_add_per_unit_charge_for_the_conduction_band_in_HSE06_eV": [0.9, 1.7, -2.1, 0.0, -2.7, 0.0]}, "states": [{"charge": 0, "net_spin_μB": 1, "structure_in_HSE06": {"point_group_within_0.04_Å": "1", "in_words": "One Sn has 5 O at 2.02 to 2.14 Å and 1 N at 2.08 Å, and lies 0.31 Å from a site of Hf, which in the perfect crystal has 7 neighbours at a mean 2.15 Å. One N has 1 O at 1.31 Å, 1 Sn at 2.08 Å and 1 Hf at 2.25 Å, and lies 0.26 Å from a site of O, which in the perfect crystal has 3 neighbours at a mean 2.08 Å. One O lies between the sites, with 1 N at 1.31 Å and 1 Hf at 2.15 Å. The host's other largest moves are O by 0.41 Å and O by 0.36 Å. The largest moments, in μB, are 0.47 on N and 0.35 on O.", "nearest_atoms_Å": ["Sn -0.71 -1.37 0.13", "O 0.33 1.10 0.41", "N 0.41 0.24 -0.58", "O 1.07 -2.29 0.31", "O -1.37 -2.55 -1.41", "O -1.81 -2.75 1.19", "O -2.22 -0.07 0.88", "O -0.03 -0.71 2.05", "Hf 2.25 1.53 -0.46", "O 1.25 3.30 0.12"]}, "Bader_charges_and_volumes_in_HSE06": "Sn +2.55 e and 9.8 Å³; N -0.59 e and 10.5 Å³; O -0.71 e and 9.5 Å³; the perfect host's Hf +2.77 e and 9.8 Å³; the perfect host's O -1.39 e and 12.5 Å³", "elastic_dipole_eV": {"HSE06": [4.7, 13.7, 1.7, -3.1, 6.1, 1.3], "DD-r²SCAN": [4.2, 13.1, 1.2, -3.1, 6.3, 1.5], "r²SCAN": [5.0, 13.5, 1.6, -2.7, 6.0, 1.4]}, "relaxation_volume_Å3": {"HSE06": 2.5, "DD-r²SCAN": 1.2, "r²SCAN": 2.0}, "slopes_of_the_formation_energy": {"meV_per_%_of_biaxial_strain": {"(0 0 1)": {"HSE06": -148, "DD-r²SCAN": -143, "r²SCAN": -152}}, "meV_per_%_of_strain_under_uniaxial_stress": {"[1 0 0]": {"HSE06": 37, "DD-r²SCAN": 44, "r²SCAN": 35}}}}, {"charge": -1, "net_spin_μB": 0, "structure_in_HSE06": {"point_group_within_0.1_Å": "1", "in_words": "One Sn has 1 N at 2.05 Å and 6 O at 2.07 to 2.30 Å, and lies on a site of Hf, which in the perfect crystal has 7 neighbours at a mean 2.15 Å. One N has 1 O at 1.43 Å, 1 Sn at 2.05 Å and 2 Hf at 2.12 to 2.22 Å, and lies on a site of O, which in the perfect crystal has 3 neighbours at a mean 2.08 Å. One O lies between the sites, with 1 N at 1.43 Å and 1 Hf at 2.10 Å.", "nearest_atoms_Å": ["Sn -1.51 0.51 0.17", "O 1.24 -0.01 -0.50", "N 0.24 -0.54 0.37", "O -0.41 2.10 -0.54", "O -3.05 1.59 1.08", "Hf 1.47 -2.09 -0.38", "O -2.16 -0.95 -1.29", "O -0.76 1.15 2.10", "O -2.57 -1.06 1.33", "Hf 0.98 0.08 2.37", "O -2.65 1.56 -1.53"]}, "Bader_charges_and_volumes_in_HSE06": "Sn +2.54 e and 10.0 Å³; N -0.94 e and 10.9 Å³; O -0.90 e and 8.9 Å³", "elastic_dipole_eV": {"HSE06": [7.4, 8.6, 0.8, 3.4, 0.7, -2.0], "DD-r²SCAN": [7.9, 7.8, 1.6, 3.5, 0.4, -2.1], "r²SCAN": [8.5, 8.8, 2.3, 3.4, 0.5, -1.9]}, "relaxation_volume_Å3": {"HSE06": 3.3, "DD-r²SCAN": 3.5, "r²SCAN": 4.3}, "relaxation_volume_with_the_Fermi_level_at_the_conduction_band_Å3": {"HSE06": 3.3, "DD-r²SCAN": 2.3, "r²SCAN": 3.4}, "slopes_of_the_formation_energy": {"meV_per_%_of_biaxial_strain": {"(0 0 1)": {"HSE06": -151, "DD-r²SCAN": -141, "r²SCAN": -149}}, "meV_per_%_of_strain_under_uniaxial_stress": {"[1 0 0]": {"HSE06": -37, "DD-r²SCAN": -44, "r²SCAN": -46}}}}, {"charge": -3, "net_spin_μB": 0, "structure_in_HSE06": {"point_group_within_0.1_Å": "1", "in_words": "One Sn has 6 O at 2.04 to 2.31 Å and 1 N at 2.12 Å, and lies on a site of Hf, which in the perfect crystal has 7 neighbours at a mean 2.15 Å. One N lies between the sites, with 3 Hf at 2.12 to 2.23 Å, 1 Sn at 2.12 Å and 2 O at 2.44 to 2.47 Å. One O lies between the sites, with 3 Hf at 2.05 to 2.21 Å, 1 O at 2.39 Å and 1 N at 2.47 Å. A site of O, which in the perfect crystal has 3 neighbours at a mean 2.08 Å, is empty, with 1 Hf at 1.65 Å, 1 Hf at 1.90 Å and 1 Sn at 2.15 Å from its middle. The host's other largest moves are O by 0.68 Å, O by 0.49 Å, Hf by 0.46 Å and Hf by 0.42 Å.", "nearest_atoms_Å": ["Sn -0.51 -0.51 -1.60", "O -0.24 -0.40 1.58", "N 0.57 0.85 -0.38", "Hf 1.56 -0.75 0.68", "Hf -0.82 1.54 1.06", "O 0.78 0.52 -2.79", "O 1.12 -1.70 -1.16", "O -1.21 -1.94 -2.95", "O -2.14 0.51 -0.61", "Hf -1.28 -0.50 3.53", "Hf 2.02 1.78 -1.81", "O -1.62 -2.09 -0.35", "O -1.70 0.57 -3.26", "O -0.37 1.30 3.25"]}, "Bader_charges_and_volumes_in_HSE06": "Sn +2.51 e and 9.9 Å³; N -1.67 e and 12.4 Å³; O -1.34 e and 11.1 Å³", "elastic_dipole_eV": {"HSE06": [13.4, 0.9, 8.2, 2.5, 8.3, -1.9], "DD-r²SCAN": [15.5, -1.3, 13.6, 2.8, 8.1, -2.0], "r²SCAN": [15.8, 0.3, 13.0, 2.8, 7.9, -1.8]}, "relaxation_volume_Å3": {"HSE06": 6.1, "DD-r²SCAN": 9.2, "r²SCAN": 9.5}, "relaxation_volume_with_the_Fermi_level_at_the_conduction_band_Å3": {"HSE06": 5.9, "DD-r²SCAN": 5.5, "r²SCAN": 6.8}, "slopes_of_the_formation_energy": {"meV_per_%_of_biaxial_strain": {"(0 0 1)": {"HSE06": -40, "DD-r²SCAN": 11, "r²SCAN": -12}}, "meV_per_%_of_strain_under_uniaxial_stress": {"[1 0 0]": {"HSE06": -81, "DD-r²SCAN": -110, "r²SCAN": -106}}}}], "levels": [{"transition": "(0/-1)", "above_the_valence_band_eV": {"HSE06": 2.52, "DD-r²SCAN": 3.02, "r²SCAN": 1.77}, "growth_of_its_distance_from_the_valence_band_meV_per_GPa": {"HSE06": 5, "DD-r²SCAN": 14, "r²SCAN": 14}, "growth_of_its_distance_from_the_conduction_band_meV_per_GPa": {"HSE06": -5, "DD-r²SCAN": -7, "r²SCAN": -9}}, {"transition": "(-1/-3)", "above_the_valence_band_eV": {"HSE06": 3.84, "DD-r²SCAN": 4.27, "r²SCAN": 2.99}, "growth_of_its_distance_from_the_valence_band_meV_per_GPa": {"HSE06": 9, "DD-r²SCAN": 18, "r²SCAN": 16}, "growth_of_its_distance_from_the_conduction_band_meV_per_GPa": {"HSE06": -8, "DD-r²SCAN": -10, "r²SCAN": -11}}], "agreement_of_the_methods": "Each of the defect's volumes and slopes has 3 methods. Of the 15 that aren't close to zero, they differ on the sign of 1 (the biaxial slope for the charge -3 on (0 0 1)), and their range is a median 27% of the largest size. They agree on the order of the charges' volumes.", "series_in_HSE06": {"hydrostatic_pressure": {"volume_change_%": [-1.5, 0.0, 1.5], "pressure_GPa": [3.05, 0.0, -3.16], "band_gap_eV": [5.732, 5.718, 5.723], "charge_0": {"change_in_formation_energy_meV": [45, 0, -57], "mean_distance_from_Sn_to_its_5_nearest_O_Å": [2.075, 2.077, 2.081], "mean_distance_from_N_to_its_1_nearest_O_Å": [1.311, 1.313, 1.314]}, "charge_-1": {"change_in_formation_energy_meV": [73, 0, -61], "mean_distance_from_Sn_to_its_1_nearest_N_Å": [2.04, 2.05, 2.061], "mean_distance_from_N_to_its_1_nearest_O_Å": [1.425, 1.429, 1.432]}, "charge_-3": {"change_in_formation_energy_meV": [152, 0, -91], "mean_distance_from_Sn_to_its_4_nearest_O_Å": [2.084, 2.087, 2.089], "mean_distance_from_N_to_its_3_nearest_Hf_Å": [2.168, 2.172, 2.176]}, "(0/-1)_above_the_valence_band_eV": [2.552, 2.524, 2.52], "(-1/-3)_above_the_valence_band_eV": [3.878, 3.823]}, "biaxial_strain_on_(0 0 1)": {"strain_%": [-2.0, -1.0, 0.0, 1.0, 2.0], "stress_GPa": [-8.91, -4.41, 0.0, 4.24, 8.28], "volume_change_per_unit_strain": 1.08, "band_gap_eV": [5.882, 5.782, 5.718, 5.67, 5.63], "rise_of_the_valence_top_beyond_its_mean_slope_meV": [-37, -8, 0, -7, -28], "charge_0": {"change_in_formation_energy_meV": [322, 153, 0, -144, -280], "mean_distance_from_Sn_to_its_5_nearest_O_Å": [2.061, 2.069, 2.077, 2.084, 2.091], "mean_distance_from_N_to_its_1_nearest_O_Å": [1.316, 1.314, 1.313, 1.312, 1.311]}, "charge_-1": {"change_in_formation_energy_meV": [342, 159, 0, -145, -280], "mean_distance_from_Sn_to_its_1_nearest_N_Å": [2.024, 2.037, 2.05, 2.064, 2.078], "mean_distance_from_N_to_its_1_nearest_O_Å": [1.433, 1.431, 1.429, 1.428, 1.427]}, "charge_-3": {"change_in_formation_energy_meV": [172, 56, 0, -26, -30], "mean_distance_from_Sn_to_its_4_nearest_O_Å": [2.069, 2.079, 2.087, 2.094, 2.099], "mean_distance_from_N_to_its_3_nearest_Hf_Å": [2.172, 2.173, 2.172, 2.172, 2.172]}, "(0/-1)_above_the_valence_band_eV": [2.544, 2.53, 2.524, 2.523, 2.524]}, "uniaxial_stress_along_[1 0 0]": {"strain_%": [-1.0, 0.0, 1.0], "stress_GPa": [-2.48, 0.0, 2.59], "volume_change_per_unit_strain": 0.49, "band_gap_eV": [5.737, 5.718, 5.7], "charge_0": {"change_in_formation_energy_meV": [-37, 0, 37], "mean_distance_from_Sn_to_its_5_nearest_O_Å": [2.077, 2.077, 2.078], "mean_distance_from_N_to_its_1_nearest_O_Å": [1.312, 1.313, 1.312]}, "charge_-1": {"change_in_formation_energy_meV": [38, 0, -36], "mean_distance_from_Sn_to_its_1_nearest_N_Å": [2.042, 2.05, 2.059], "mean_distance_from_N_to_its_1_nearest_O_Å": [1.427, 1.429, 1.431]}, "charge_-3": {"change_in_formation_energy_meV": [88, 0, -74], "mean_distance_from_Sn_to_its_4_nearest_O_Å": [2.083, 2.087, 2.092], "mean_distance_from_N_to_its_3_nearest_Hf_Å": [2.171, 2.172, 2.172]}, "(0/-1)_above_the_valence_band_eV": [2.599, 2.524, 2.452]}}, "run_times": ["HSE06 relaxation and search for lower states of the perfect supercell, in the DFT code (144 atoms): 42 s on one H200.", "HSE06 relaxation and search for lower states, in the DFT code, 3 runs (145 atoms): 43 to 45 s each on one H100.", "HSE06 relaxations and searches for lower states under strain of the perfect supercell, in the DFT code, 2 runs (144 atoms): 76 to 92 s each on one H200.", "HSE06 relaxations and searches for lower states under strain of the perfect supercell, in the DFT code (144 atoms): 138 s on one H100.", "HSE06 relaxations and searches for lower states under strain, in the DFT code, 3 runs (145 atoms): 265 to 292 s each on one H100.", "DD-r²SCAN relaxation and search for lower states of the perfect supercell, in the DFT code (144 atoms): 56 s on one H200.", "DD-r²SCAN relaxation and search for lower states, in the DFT code, 3 runs (145 atoms): 59 to 64 s each on one H100.", "r²SCAN relaxation and search for lower states of the perfect supercell, in the DFT code (144 atoms): 178 s on 16 vCPUs (AMD EPYC).", "r²SCAN relaxation and search for lower states, in the DFT code, 3 runs (145 atoms): 263 to 399 s each on 16 vCPUs (AMD EPYC 9755)."]}